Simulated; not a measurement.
{"formula": "Ba2PAt", "space_group": "R-3m", "property": "orbital make-up of the electronic states", "method": {"name": "r²SCAN+rVV10, with Löwdin's projections of the states", "program": "our DFT code", "known_error": "In our tests on 61 crystals, our DFT code and VASP agreed within 0.05 eV on a centre and 1 point on a share nine times in ten, but another choice of orbitals often changes a share by 10 to 60% of itself, and typically moves a centre by 0.1 eV, or by 0.3 for an early metal's d and 0.7 for a metal's p."}, "notes": ["Our DFT code projects the states on free atoms' orbitals, made orthogonal by Löwdin's method, and our own script averages over energy, so counts and shares are approximate.", "A shell's centre is the mean energy of the middle 80% of its filled states, over all its element's atoms, and its marks are the means around their 10% and 90% points. Its count includes its share of the bonds, so a formally empty shell has one too.", "Energies are from the valence-band top, and states are counted down to −17 eV. A shell may have gaps between its marks, so its centre is a mean and needn't be a level. Weight in a distant band can pull a mark far out, and the centre too.", "The shares of the highest filled and the lowest empty state are means over any states that are degenerate with them. Those within 0.3 eV can differ, since a flatter band nearby can outweigh that state.", "The rest of the states lies in shells that aren't named, such as most elements' outer s, or in no orbital, as between the atoms. Most metals' empty p shells aren't projected on, so their neighbours' counts and shares take in part of that weight.", "The empty d shell of Ba is projected on for the shares, and not for the counts.", "The d shell of Ba is wide enough to take in part of the neighbours' states, so its weight in the filled states can be too high.", "These states are calculated without spin–orbit coupling, which would split At 6p and Ba 5p.", "The remaining notes are on the crystal's structure and ground state.", "Nearly all the compounds of At from which the hull is built are copies of like elements' compounds, so a missing competing phase is likelier than usual.", "Spin–orbit coupling, left out unless a result names it, is strong in At. In our r²SCAN tests it raised four astatides' formation energies by 0.2 eV per At atom, lowered KAtF₄'s by as much, and narrowed the astatides' gaps by up to 0.9 eV.", "The gap in r²SCAN+rVV10 is typically 20 to 30% too narrow, by our tests."], "values": {"filled_shells": {"Ba 5p": {"electrons_per_atom": 6.0, "centre_eV": -12.74, "lower_mark_eV": -13.0, "upper_mark_eV": -12.6}, "P 3p": {"electrons_per_atom": 5.0, "centre_eV": -0.29, "lower_mark_eV": -0.8, "upper_mark_eV": -0.1}, "At 6p": {"electrons_per_atom": 5.7, "centre_eV": -3.03, "lower_mark_eV": null, "upper_mark_eV": -2.5}}, "shares_within_0.3_eV_of_the_valence_band_top_percent": {"P 3p": 70, "Ba 5d": 24, "At 6p": 1, "the rest": 5}, "shares_within_0.3_eV_of_the_conduction_band_bottom_percent": {"Ba 5d": 94, "P 3p": 1, "At 6p": 1, "the rest": 4}, "shares_of_the_highest_filled_state_percent": {"P 3p": 72, "Ba 5d": 22, "At 6p": 3, "the rest": 3}, "shares_of_the_lowest_empty_state_percent": {"Ba 5d": 96, "the rest": 4}}, "structure": {"cell": {"a": 4.747, "c": 25.259}, "sites": [["Ba", "6c", 0, 0, 0.268], ["P", "3a", 0, 0, 0], ["At", "3b", 0, 0, 0.5]], "relaxed_in": "r²SCAN+rVV10", "starting_structure": "a guess, made by putting other elements into another crystal's structure, with its cell estimated from like compounds, by learned potentials and a fit to DFT's volumes"}, "ground_state": {"method": "r²SCAN+rVV10", "program": "our DFT code", "energy_above_hull_meV_per_atom": 0, "magnetic_order": "none"}, "notes_on_the_results": {"notes": ["Part of At 6p lies far down, among the s bands, which pull its lower mark down to −3.5 eV, so that isn't given as a value.", "The highest energy at which Ba 5p holds most of the states is −12.51 eV, and the next band begins 4.75 eV above that."]}, "run_times": {"this_property": ["Our DFT code, r²SCAN+rVV10 single point with density of states, 2 runs (4 atoms, 6×6×6 k-mesh, 14×14×14 k-mesh for the density of states): 17 to 27 s each on 16 vCPUs (Intel Xeon).", "Of these, the runs added for the analysis of the shells (methods run: r²SCAN+rVV10) used 4.5 vCPU-minutes.", "Of these, the runs added for the analysis of the band edges (methods run: r²SCAN+rVV10) used 7.2 vCPU-minutes.", "A calculation may also rest on runs that weren't added for it."]}}